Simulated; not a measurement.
{"series": "Adsorption of W(CO)6 on monoclinic HfO₂(001)", "what_changes": "how the surface is ended", "about": "These values are gathered from the members' own records, and the series may have further members that aren't given here. A pair of members is compared in the methods that have both. The methods disagree on it if two put it in opposite orders, each by more than any stated margin, and it's otherwise too close to tell if one is within that margin. Signs are counted likewise. A percentage is null where the mean size is within the margin. Agreement between methods doesn't show that they're right.", "quantities": [{"quantity": "adsorption energy, in eV", "methods_and_checks": ["Plane-wave PAW DFT, with one adsorbate in a periodic slab's cell. A learned potential proposed the poses, r²SCAN+rVV10 relaxed the best, and the other functionals took its lowest structure, which they relaxed again on metals and left as it was elsewhere, so another form may be lower in them. Each value is for the lowest structure found in which the adsorbate stays whole, counted from the clean slab and the free adsorbate, and is negative for binding. A member that reacted in every start, or in effect in its lowest structure, is missing. Reactions weren't searched for and no barrier was calculated, so a member with no remark on a lower product may be only metastable too. Members can also differ in their cell, as each one's coverage shows, and unlike surfaces in their slab's thickness and in how fully they're ended."], "members": [{"member": "bare monoclinic HfO₂(001)", "note": "0.9 per nm²; O bonded to the surface's Hf at 2.09 Å, with 2 Hf–O bonds of the slab opened; counted from a metastable form of the clean slab; its class is unchecked against measurements", "r²SCAN+rVV10": -2.34, "rev-vdW-DF2": -1.75, "RPBE-D3": -1.29, "HSE06-D3": -2.59, "ωB97M-V": -2.23}, {"member": "fluorinated monoclinic HfO₂(001), with 7.6 bridging F per nm²", "note": "0.9 per nm²; O bonded to the surface's Hf at 2.50 Å; counted from a metastable form of the clean slab; its class is unchecked against measurements", "r²SCAN+rVV10": -1.01, "rev-vdW-DF2": -0.72, "RPBE-D3": -0.57, "HSE06-D3": -1.04, "ωB97M-V": -1.06}, {"member": "aminated monoclinic HfO₂(001), with 3.8 bridging NH₂ and 3.8 bridging OH per nm²", "note": "0.9 per nm²; O partly bonded to the surface's Hf at 3.04 Å; counted from a metastable form of the clean slab; the search also met a lower product of a reaction, at -1.03 eV in r²SCAN+rVV10; its class is unchecked against measurements", "r²SCAN+rVV10": -0.65, "rev-vdW-DF2": -0.44, "RPBE-D3": -0.56, "HSE06-D3": -0.78, "ωB97M-V": -0.72}, {"member": "hydroxylated monoclinic HfO₂(001), with 7.6 bridging OH per nm²", "note": "0.9 per nm²; O partly bonded to the surface's Hf at 3.03 Å, hydrogen-bonded; its class is unchecked against measurements", "r²SCAN+rVV10": -0.76, "rev-vdW-DF2": -0.54, "RPBE-D3": -0.65, "HSE06-D3": -0.87, "ωB97M-V": -0.81}], "agreement": {"margin": 0.05, "all methods": {"on_each_member's_sign": {"agree": 4, "disagree": 0}, "on_each_pair's_order": {"agree": 4, "disagree": 1, "too_close_to_tell": 1}}, "rev-vdW-DF2 against r²SCAN+rVV10": {"on_each_member's_sign": {"agree": 4, "disagree": 0}, "on_each_pair's_order": {"agree": 6, "disagree": 0}, "mean_difference": 0.327, "mean_absolute_difference_as_percent_of_the_mean_size": 27.5, "mean_absolute_difference_in_changes_between_members_as_percent_of_their_mean_size": 22.7}, "RPBE-D3 against r²SCAN+rVV10": {"on_each_member's_sign": {"agree": 4, "disagree": 0}, "on_each_pair's_order": {"agree": 4, "disagree": 1, "too_close_to_tell": 1}, "mean_difference": 0.422, "mean_absolute_difference_as_percent_of_the_mean_size": 35.5, "mean_absolute_difference_in_changes_between_members_as_percent_of_their_mean_size": 60.3}, "HSE06-D3 against r²SCAN+rVV10": {"on_each_member's_sign": {"agree": 4, "disagree": 0}, "on_each_pair's_order": {"agree": 6, "disagree": 0}, "mean_difference": -0.13, "mean_absolute_difference_as_percent_of_the_mean_size": 10.9, "mean_absolute_difference_in_changes_between_members_as_percent_of_their_mean_size": 12.8}, "ωB97M-V against r²SCAN+rVV10": {"on_each_member's_sign": {"agree": 4, "disagree": 0}, "on_each_pair's_order": {"agree": 6, "disagree": 0}, "mean_difference": -0.015, "mean_absolute_difference_as_percent_of_the_mean_size": 5.9, "mean_absolute_difference_in_changes_between_members_as_percent_of_their_mean_size": 10.2}}}]}